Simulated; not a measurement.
{"material": "R-3m CaCN₂(01-12) on Pn-3m Cu₂O(110)", "family": "junctions of semiconductors and insulators", "design": {"substrate": "Cu2O", "film": "CaCN2", "fit": 1}, "method": "One abrupt interface between two stoichiometric slabs in vacuum, at 0 K, with the film strained to the substrate. Indices are on the axes of each space group's standard setting. Each crystal was relaxed beforehand in r²SCAN+rVV10 in VASP. The learned potential PET-MAD ranked its faces and endings, and with D3 chose the arrangement, and but for magnetic metals and some other magnets set the film's thinning and inner displacements and each slab's far face, which DFT holds as they are. r²SCAN+rVV10 in our DFT code (PAW, 480 eV, dipole correction) relaxed up to 6 Å on each side of the interface, and the same atoms of each slab alone, for up to three pairs of endings. The values are those of the pair with the highest work of separation less the cost of its two cuts, which is the potential's less what the bare slabs gain in DFT. Band edges are those of the unstrained bulk crystals in HSE06, plus any spin–orbit shift from r²SCAN in VASP, lined up by the atoms' potentials in each slab's middle, and followed to the interface along any field there.", "check_against_measurements": {"summary": "The valence offsets were compared with published measurements on 103 pairs, whatever face was measured, and the conduction offsets on 40, many of them derived from measured gaps. They were 0.91 and 0.93 eV off (root mean square). Half of the valence offsets were within 0.38 eV, but 19 missed by over 1 eV, and the worst by 3.9 eV. Sorted afterwards, those with a face that is said to be made neutral by a partly filled plane, or with a warning of a field, did no better than predicting no change, and those with a gap of over 6 eV were about 1.2 eV off. The work and the dipole are unchecked. About a fifth of the library was added after this comparison: most of its magnets, ordered alloys and semimetals, every crystal of over 24 atoms, and those with Pr, Nd or a noble gas.", "properties": {"valence offset": {"bar": "missed, with a mean error in a change of 0.92 eV, against a bar of 0.35 and 1.76 for predicting no change", "least_change_taken_as_resolved": "0.95 eV"}, "conduction offset": {"bar": "missed, with a mean error in a change of 0.70 eV, against a bar of 0.35 and 1.42 for predicting no change", "least_change_taken_as_resolved": "0.95 eV"}}}, "known_limit": "Our DFT code often warns that a k-mesh, which is shifted off Γ, lacks the crystal's symmetry. For 107 bulk crystals with that warning, the HSE06 gaps were within 0.1 eV of VASP's. Its effect on the slabs is untested.", "warnings": ["Nothing tests how far the two crystals would react in time, or whether this interface could be grown. Other faces, endings or oxygen contents can give very different values."], "caution": "Some of these results are doubtful; see the notes after them.", "substrate": {"formula": "Cu2O", "space_group": "Pn-3m", "lattice_lengths_A": [4.24, 4.24, 4.24], "face": "(110)", "cells_in_the_ending": 1, "outer_planes_before_relaxing": "Cu, Cu₂O₂ at 1.5 Å, Cu₂ at 3.0 Å (the cut goes through a plane of Cu₂, and leaves it partly filled, with Cu)", "on_the_relaxed_bare_face": "each element's outermost atom lies at a depth of 0.0 Å for Cu and 0.5 Å for O", "hse06_gap_eV": 1.95, "r2scan_rvv10_gap_without_spin_orbit_coupling_eV": 0.79, "spin_orbit_coupling_included": true, "bare_ionisation_energy_eV": 5.34, "bare_electron_affinity_eV": 3.39}, "film": {"formula": "CaCN2", "space_group": "R-3m", "lattice_lengths_A": [3.667, 3.667, 14.834], "face": "(01-12)", "cells_in_the_ending": 1, "outer_planes_before_relaxing": "N, CaC at 0.5 Å, N at 1.0 Å, N at 2.9 Å", "on_the_relaxed_bare_face": "each element's outermost atom lies at a depth of 0.0 Å for N, 0.5 Å for C and 0.5 Å for Ca", "note": "The lattice lengths are the unstrained crystal's, and the bare levels the strained film's.", "hse06_gap_eV": 4.85, "r2scan_rvv10_gap_without_spin_orbit_coupling_eV": 3.92, "spin_orbit_coupling_included": false, "bare_ionisation_energy_eV": 5.59, "bare_electron_affinity_eV": 0.74}, "fit": "4 cells of CaCN₂(01-12) on 3 of Cu₂O(110), with [2-1-10] along [1-11], in 76.3 Å² and 256 atoms; the film is strained by +0.1% and −3.5% in the plane and +3.8% along its normal", "values": {"valence_offset_eV": -1.09, "conduction_offset_eV": 1.82, "work_of_separation_J_per_m2": 1.09, "shortest_distance_across_A": 1.88, "interface_dipole_eV": -0.83, "alignment": "straddling (type I), with the lower conduction edge in Cu₂O and the higher valence edge in Cu₂O"}, "standard_errors": {}, "definitions": {"valence_offset_eV": "The film's valence edge less the substrate's.", "conduction_offset_eV": "The film's conduction edge less the substrate's.", "work_of_separation_J_per_m2": "The energy to part the interface into two relaxed slabs, with the film still strained.", "shortest_distance_across_A": "The shortest distance between an atom of the substrate and one of the film.", "interface_dipole_eV": "How far joining raises the film's levels against the substrate's, from where a common vacuum level puts them."}, "search": ["the learned potential PET-MAD, with D3's dispersion, relaxed 32 placings, and has a work of separation of 1.19 J/m² for this one", "Cu₂O ends, before relaxing and in one cell of its face, in Cu, Cu₂O₂ at 1.5 Å, Cu₂ at 3.0 Å (the cut goes through a plane of Cu₂, and leaves it partly filled, with Cu)", "CaCN₂ ends, before relaxing and in one cell of its face, in N, CaC at 0.5 Å, N at 1.0 Å, N at 2.9 Å"], "other_endings": [], "bonding": "shortest distance across 1.88 Å (N–Cu, the film's atom first); contacts within 1.17 times their covalent radii and 0.7 Å of both atoms' shortest: N–Cu 3.9 per nm² at 1.88–1.93 Å, C–Cu 1.3 per nm² at 2.36 Å, Ca–O 2.6 per nm² at 2.49 Å, Ca–Cu 2.6 per nm² at 3.38–3.51 Å", "structure": {"cell_A": [[4.24, 5.996, 0.0], [-8.48, 5.996, 0.0], [0.0, 0.0, 57.6]], "symbols": "Cu Cu Cu O O Cu Cu Cu Cu O O Cu Cu Cu Cu O O Cu Cu Cu Cu O O Cu Cu Cu Cu O O Cu Cu Cu Cu O O Cu Cu Cu Cu O O Cu Cu Cu Cu O O Cu Cu Cu Cu O O Cu Cu Cu Cu O O Cu Cu Cu Cu O O Cu Cu Cu Cu O O Cu Cu Cu Cu O O Cu Cu Cu Cu O O Cu Cu Cu Cu O O Cu Cu Cu Cu O O Cu Cu Cu Cu O O Cu Cu Cu Cu O O Cu Cu Cu Cu O O Cu Cu Cu Cu O O Cu Cu Cu Cu O O Cu Cu Cu Cu O O Cu Cu Cu Cu O O Cu Cu Cu Cu O O Cu N Ca C N N Ca C N N Ca C N N Ca C N N Ca C N N Ca C N N Ca C N N Ca C N N Ca C N N Ca C N N Ca C N N Ca C N N Ca C N N Ca C N N Ca C N N Ca C N N Ca C N N Ca C N N Ca C N N Ca C N N Ca C N N Ca C N N Ca C N N Ca C N N Ca C N N Ca C N N Ca C N N Ca C N", "substrate_atoms": 144, "positions_from_the_learned_potential_A": [[-2.42, 9.0, 7.26], [-5.12, 4.6, 8.07], [-0.88, 7.41, 8.07], [-4.19, 9.0, 7.91], [-1.99, 6.0, 7.94], [-3.1, 6.0, 9.38], [-3.32, 8.99, 9.57], [-1.0, 7.51, 10.93], [-5.24, 4.49, 10.92], [-4.19, 6.0, 10.88], [-2.09, 9.0, 10.95], [-3.18, 8.99, 12.41], [-3.18, 6.0, 12.41], [-5.3, 4.5, 13.91], [-1.06, 7.49, 13.91], [-4.24, 8.99, 13.91], [-2.12, 6.0, 13.91], [-3.18, 6.0, 15.4], [-3.18, 8.99, 15.4], [-1.06, 7.49, 16.9], [-5.3, 4.5, 16.9], [-4.24, 6.0, 16.9], [-2.12, 8.99, 16.9], [-3.18, 8.99, 18.4], [-3.18, 6.0, 18.4], [-5.3, 4.5, 19.9], [-1.06, 7.49, 19.9], [-4.24, 8.99, 19.9], [-2.12, 6.0, 19.9], [-3.18, 6.0, 21.4], [-3.18, 8.99, 21.4], [-1.06, 7.49, 22.9], [-5.3, 4.5, 22.9], [-4.24, 6.0, 22.9], [-2.12, 8.99, 22.9], [-3.18, 8.99, 24.4], [-3.18, 6.0, 24.4], [-5.28, 4.45, 25.88], [-1.11, 7.49, 25.89], [-4.28, 8.94, 25.85], [-2.22, 6.02, 25.97], [-3.13, 6.0, 27.62], [-3.17, 9.01, 27.3], [-1.16, 7.64, 28.55], [-5.21, 4.63, 28.79], [-4.03, 5.96, 29.24], [-2.13, 9.17, 28.8], [-7.46, 5.83, 29.66], [1.82, 3.0, 7.26], [-5.12, 10.59, 8.07], [-5.12, 7.41, 8.07], [0.05, 3.0, 7.91], [-6.23, 6.0, 7.94], [-7.34, 6.0, 9.38], [0.92, 3.0, 9.57], [-5.24, 7.51, 10.93], [-5.24, 10.48, 10.92], [-8.43, 6.0, 10.88], [-6.33, 9.0, 10.95], [1.06, 3.0, 12.41], [-7.42, 6.0, 12.41], [3.18, 4.5, 13.91], [-5.3, 7.49, 13.91], [-0.0, 3.0, 13.91], [-6.36, 6.0, 13.91], [-7.42, 6.0, 15.4], [1.06, 3.0, 15.4], [-5.3, 7.49, 16.9], [3.18, 4.5, 16.9], [0.0, 0.0, 16.9], [2.12, 3.0, 16.9], [1.06, 3.0, 18.4], [-7.42, 6.0, 18.4], [3.18, 4.5, 19.9], [-5.3, 7.49, 19.9], [-0.0, 3.0, 19.9], [-6.36, 6.0, 19.9], [-7.42, 6.0, 21.4], [1.06, 3.0, 21.4], [-5.3, 7.49, 22.9], [3.18, 4.5, 22.9], [0.0, 0.0, 22.9], [2.12, 3.0, 22.9], [1.06, 3.0, 24.4], [-7.42, 6.0, 24.4], [-5.29, 10.47, 25.76], [-5.31, 7.45, 25.86], [0.06, 3.1, 25.92], [-6.34, 5.95, 25.87], [-7.65, 5.91, 27.14], [0.99, 2.86, 27.52], [-5.29, 7.33, 28.96], [2.87, 4.21, 28.65], [3.81, 5.82, 28.49], [-6.57, 8.69, 29.1], [0.99, 7.57, 29.77], [-2.42, 3.0, 7.26], [-0.88, 4.6, 8.07], [-0.88, 1.41, 8.07], [-4.19, 3.0, 7.91], [2.24, 6.0, 7.94], [1.14, 6.0, 9.38], [-3.32, 3.0, 9.57], [-1.0, 1.52, 10.93], [-1.0, 4.49, 10.92], [0.05, 6.0, 10.88], [-2.09, 3.0, 10.95], [-3.18, 3.0, 12.41], [1.06, 6.0, 12.41], [-1.06, 4.5, 13.91], [-1.06, 1.5, 13.91], [-4.24, 3.0, 13.91], [2.12, 6.0, 13.91], [1.06, 6.0, 15.4], [-3.18, 3.0, 15.4], [-1.06, 1.5, 16.9], [-1.06, 4.5, 16.9], [-0.0, 6.0, 16.9], [-2.12, 3.0, 16.9], [-3.18, 3.0, 18.4], [1.06, 6.0, 18.4], [-1.06, 4.5, 19.9], [-1.06, 1.5, 19.9], [-4.24, 3.0, 19.9], [2.12, 6.0, 19.9], [1.06, 6.0, 21.4], [-3.18, 3.0, 21.4], [-1.06, 1.5, 22.9], [-1.06, 4.5, 22.9], [-0.0, 6.0, 22.9], [-2.12, 3.0, 22.9], [-3.18, 3.0, 24.4], [1.06, 6.0, 24.4], [-1.04, 4.59, 25.92], [-0.97, 1.57, 25.78], [0.02, 8.96, 25.91], [2.23, 6.04, 25.78], [1.1, 6.14, 27.21], [-3.04, 3.13, 27.33], [-1.09, 1.56, 28.47], [-0.86, 4.7, 28.69], [0.09, 6.29, 28.71], [-1.87, 3.19, 28.73], [-3.63, 9.2, 29.9], [-4.33, 8.47, 50.34], [-4.24, 6.15, 49.79], [-5.24, 9.11, 49.86], [-1.93, 6.76, 49.35], [-4.52, 6.35, 47.42], [-2.23, 6.97, 46.89], [-5.41, 6.97, 46.84], [-4.17, 10.59, 46.27], [-2.62, 7.3, 44.49], [-6.7, 7.84, 43.87], [-3.52, 7.84, 43.87], [-4.42, 8.38, 43.25], [-6.93, 8.1, 41.46], [-4.65, 8.64, 40.84], [-3.59, 5.65, 40.84], [-2.37, 9.19, 40.21], [-4.89, 8.9, 38.43], [-4.73, 6.45, 37.81], [-5.79, 9.45, 37.81], [-2.45, 6.99, 37.18], [-5.17, 6.61, 35.35], [-2.83, 7.14, 34.86], [-5.96, 7.32, 34.72], [-4.68, 11.01, 34.28], [-3.25, 7.29, 32.45], [1.41, 2.4, 31.6], [-3.96, 8.15, 31.98], [-4.69, 9.01, 31.46], [-0.09, 5.47, 50.34], [-0.0, 3.16, 49.79], [-1.0, 6.11, 49.86], [2.31, 3.76, 49.35], [-0.28, 3.36, 47.42], [2.01, 3.97, 46.89], [-1.17, 3.98, 46.84], [0.07, 7.59, 46.27], [1.62, 4.3, 44.49], [-2.46, 4.84, 43.87], [0.72, 4.84, 43.87], [-0.18, 5.39, 43.25], [-2.69, 5.1, 41.46], [-0.41, 5.64, 40.84], [0.65, 2.65, 40.84], [1.86, 6.19, 40.21], [-0.65, 5.91, 38.43], [-0.49, 3.45, 37.81], [-1.55, 6.45, 37.81], [1.79, 3.99, 37.18], [-0.83, 3.76, 35.34], [1.48, 4.35, 34.79], [-1.76, 4.26, 34.72], [-0.57, 7.81, 34.3], [1.23, 4.7, 32.29], [-3.11, 5.03, 31.48], [0.17, 5.15, 31.84], [-0.86, 5.6, 31.4], [-6.45, 5.47, 50.34], [-2.12, 9.15, 49.79], [-7.36, 6.11, 49.86], [-4.05, 3.76, 49.35], [-2.4, 9.35, 47.42], [-4.35, 3.97, 46.89], [-3.29, 9.97, 46.84], [-6.29, 7.59, 46.27], [-4.74, 4.3, 44.49], [-4.58, 10.84, 43.87], [-5.64, 4.84, 43.87], [-6.54, 5.39, 43.25], [-4.81, 11.1, 41.46], [-6.77, 5.64, 40.84], [-1.47, 8.64, 40.84], [-4.49, 6.19, 40.21], [-7.01, 5.91, 38.43], [-2.61, 9.44, 37.81], [-7.91, 6.45, 37.81], [-4.57, 3.99, 37.18], [-3.01, 9.58, 35.36], [-4.93, 4.22, 34.82], [-3.84, 10.29, 34.82], [-6.75, 8.02, 34.1], [-5.35, 4.32, 32.33], [3.48, 5.32, 32.0], [-6.11, 5.14, 31.87], [-6.88, 6.0, 31.43], [-2.21, 2.47, 50.34], [2.12, 6.15, 49.79], [-3.12, 3.11, 49.86], [0.19, 0.76, 49.35], [1.84, 6.35, 47.42], [-0.11, 0.98, 46.89], [0.95, 6.97, 46.84], [-2.05, 4.59, 46.27], [-0.5, 1.3, 44.49], [-0.34, 7.84, 43.87], [-1.4, 1.85, 43.87], [-2.3, 2.39, 43.25], [-0.57, 8.1, 41.46], [-2.53, 2.65, 40.84], [2.77, 5.65, 40.84], [-0.26, 3.19, 40.21], [-2.77, 2.91, 38.43], [1.63, 6.45, 37.81], [-3.67, 3.45, 37.81], [-0.33, 0.99, 37.18], [1.35, 6.74, 35.37], [-0.57, 1.39, 34.83], [0.39, 7.27, 34.84], [-2.69, 4.77, 34.1], [-0.85, 1.73, 32.35], [-0.93, 7.91, 32.0], [-1.89, 2.14, 31.87], [-2.95, 2.55, 31.39]], "relaxed_positions_A": [[-2.42, 9.0, 7.26], [-5.12, 4.6, 8.07], [-0.88, 7.41, 8.07], [-4.19, 9.0, 7.91], [-1.99, 6.0, 7.94], [-3.1, 6.0, 9.38], [-3.32, 8.99, 9.57], [-1.0, 7.51, 10.93], [-5.24, 4.49, 10.92], [-4.19, 6.0, 10.88], [-2.09, 9.0, 10.95], [-3.18, 8.99, 12.41], [-3.18, 6.0, 12.41], [-5.3, 4.5, 13.91], [-1.06, 7.49, 13.91], [-4.24, 8.99, 13.91], [-2.12, 6.0, 13.91], [-3.18, 6.0, 15.4], [-3.18, 8.99, 15.4], [-1.06, 7.49, 16.9], [-5.3, 4.5, 16.9], [-4.24, 6.0, 16.9], [-2.12, 8.99, 16.9], [-3.18, 8.99, 18.4], [-3.18, 6.0, 18.4], [-5.3, 4.5, 19.9], [-1.06, 7.49, 19.9], [-4.24, 8.99, 19.9], [-2.12, 6.0, 19.9], [-3.18, 6.0, 21.4], [-3.18, 8.99, 21.4], [-1.06, 7.49, 22.9], [-5.3, 4.5, 22.9], [-4.24, 6.0, 22.9], [-2.12, 8.99, 22.9], [-3.18, 8.99, 24.4], [-3.18, 6.0, 24.4], [-5.26, 4.43, 25.88], [-1.1, 7.48, 25.89], [-4.29, 8.94, 25.85], [-2.23, 6.02, 25.97], [-3.14, 5.99, 27.62], [-3.18, 8.99, 27.3], [-1.15, 7.6, 28.57], [-5.22, 4.61, 28.8], [-4.04, 5.94, 29.26], [-2.13, 9.14, 28.81], [-7.41, 5.86, 29.66], [1.82, 3.0, 7.26], [-5.12, 10.59, 8.07], [-5.12, 7.41, 8.07], [0.05, 3.0, 7.91], [-6.23, 6.0, 7.94], [-7.34, 6.0, 9.38], [0.92, 3.0, 9.57], [-5.24, 7.51, 10.93], [-5.24, 10.48, 10.92], [-8.43, 6.0, 10.88], [-6.33, 9.0, 10.95], [1.06, 3.0, 12.41], [-7.42, 6.0, 12.41], [3.18, 4.5, 13.91], [-5.3, 7.49, 13.91], [0.0, 3.0, 13.91], [-6.36, 6.0, 13.91], [-7.42, 6.0, 15.4], [1.06, 3.0, 15.4], [-5.3, 7.49, 16.9], [3.18, 4.5, 16.9], [0.0, 0.0, 16.9], [2.12, 3.0, 16.9], [1.06, 3.0, 18.4], [-7.42, 6.0, 18.4], [3.18, 4.5, 19.9], [-5.3, 7.49, 19.9], [0.0, 3.0, 19.9], [-6.36, 6.0, 19.9], [-7.42, 6.0, 21.4], [1.06, 3.0, 21.4], [-5.3, 7.49, 22.9], [3.18, 4.5, 22.9], [0.0, 0.0, 22.9], [2.12, 3.0, 22.9], [1.06, 3.0, 24.4], [-7.42, 6.0, 24.4], [-5.3, 10.47, 25.78], [-5.32, 7.43, 25.88], [0.07, 3.1, 25.93], [-6.33, 5.92, 25.88], [-7.65, 5.91, 27.16], [1.01, 2.86, 27.53], [-5.28, 7.32, 28.96], [2.87, 4.23, 28.66], [3.82, 5.83, 28.52], [-6.54, 8.69, 29.13], [0.98, 7.57, 29.79], [-2.42, 3.0, 7.26], [-0.88, 4.6, 8.07], [-0.88, 1.41, 8.07], [-4.19, 3.0, 7.91], [2.24, 6.0, 7.94], [1.14, 6.0, 9.38], [-3.32, 3.0, 9.57], [-1.0, 1.52, 10.93], [-1.0, 4.49, 10.92], [0.05, 6.0, 10.88], [-2.09, 3.0, 10.95], [-3.18, 3.0, 12.41], [1.06, 6.0, 12.41], [-1.06, 4.5, 13.91], [-1.06, 1.5, 13.91], [-4.24, 3.0, 13.91], [2.12, 6.0, 13.91], [1.06, 6.0, 15.4], [-3.18, 3.0, 15.4], [-1.06, 1.5, 16.9], [-1.06, 4.5, 16.9], [0.0, 6.0, 16.9], [-2.12, 3.0, 16.9], [-3.18, 3.0, 18.4], [1.06, 6.0, 18.4], [-1.06, 4.5, 19.9], [-1.06, 1.5, 19.9], [-4.24, 3.0, 19.9], [2.12, 6.0, 19.9], [1.06, 6.0, 21.4], [-3.18, 3.0, 21.4], [-1.06, 1.5, 22.9], [-1.06, 4.5, 22.9], [0.0, 6.0, 22.9], [-2.12, 3.0, 22.9], [-3.18, 3.0, 24.4], [1.06, 6.0, 24.4], [-1.05, 4.58, 25.93], [-0.98, 1.58, 25.81], [0.04, 8.94, 25.93], [2.23, 6.04, 25.79], [1.1, 6.11, 27.22], [-3.04, 3.12, 27.37], [-1.08, 1.57, 28.53], [-0.88, 4.69, 28.68], [0.1, 6.25, 28.74], [-1.89, 3.19, 28.8], [-3.63, 9.22, 29.9], [-4.29, 8.46, 50.29], [-4.2, 6.15, 49.73], [-5.2, 9.1, 49.8], [-1.89, 6.75, 49.3], [-4.49, 6.35, 47.37], [-2.19, 6.96, 46.84], [-5.37, 6.97, 46.79], [-4.14, 10.58, 46.21], [-2.58, 7.29, 44.44], [-6.66, 7.83, 43.81], [-3.48, 7.83, 43.82], [-4.38, 8.38, 43.19], [-6.89, 8.09, 41.41], [-4.62, 8.63, 40.78], [-3.56, 5.64, 40.79], [-2.34, 9.18, 40.16], [-4.85, 8.9, 38.38], [-4.69, 6.44, 37.75], [-5.75, 9.44, 37.75], [-2.41, 6.98, 37.13], [-5.16, 6.61, 35.35], [-2.84, 7.14, 34.8], [-5.94, 7.33, 34.72], [-4.65, 11.04, 34.23], [-3.28, 7.26, 32.44], [1.42, 2.44, 31.55], [-3.96, 8.15, 31.98], [-4.67, 9.06, 31.51], [-0.05, 5.46, 50.29], [0.04, 3.15, 49.73], [-0.96, 6.1, 49.8], [2.35, 3.75, 49.3], [-0.25, 3.35, 47.37], [2.05, 3.97, 46.84], [-1.13, 3.97, 46.79], [0.1, 7.58, 46.21], [1.66, 4.29, 44.44], [-2.42, 4.83, 43.81], [0.76, 4.84, 43.82], [-0.14, 5.38, 43.19], [-2.65, 5.1, 41.41], [-0.38, 5.64, 40.78], [0.68, 2.64, 40.79], [1.9, 6.18, 40.16], [-0.61, 5.9, 38.38], [-0.45, 3.44, 37.75], [-1.51, 6.44, 37.75], [1.83, 3.98, 37.13], [-0.79, 3.76, 35.35], [1.5, 4.36, 34.74], [-1.74, 4.27, 34.75], [-0.57, 7.81, 34.26], [1.25, 4.73, 32.31], [-3.13, 5.02, 31.38], [0.17, 5.17, 31.9], [-0.89, 5.6, 31.49], [-6.41, 5.46, 50.29], [-2.08, 9.14, 49.73], [-7.32, 6.1, 49.8], [-4.01, 3.75, 49.3], [-2.37, 9.34, 47.37], [-4.31, 3.97, 46.84], [-3.25, 9.96, 46.79], [-6.26, 7.58, 46.21], [-4.7, 4.29, 44.44], [-4.54, 10.83, 43.81], [-5.6, 4.84, 43.82], [-6.5, 5.38, 43.19], [-4.77, 11.09, 41.41], [-6.74, 5.64, 40.78], [-1.44, 8.64, 40.79], [-4.46, 6.18, 40.16], [-6.97, 5.9, 38.38], [-2.57, 9.44, 37.75], [-7.87, 6.44, 37.75], [-4.53, 3.98, 37.13], [-3.02, 9.58, 35.34], [-4.93, 4.22, 34.76], [-3.83, 10.31, 34.79], [-6.73, 8.03, 34.09], [-5.35, 4.33, 32.34], [3.49, 5.38, 31.92], [-6.11, 5.17, 31.9], [-6.88, 6.03, 31.46], [-2.17, 2.46, 50.29], [2.16, 6.15, 49.73], [-3.08, 3.11, 49.8], [0.23, 0.75, 49.3], [1.87, 6.35, 47.37], [-0.07, 0.97, 46.84], [0.99, 6.97, 46.79], [-2.02, 4.59, 46.21], [-0.46, 1.3, 44.44], [-0.3, 7.83, 43.81], [-1.36, 1.84, 43.82], [-2.26, 2.38, 43.19], [-0.53, 8.09, 41.41], [-2.5, 2.64, 40.78], [2.8, 5.64, 40.79], [-0.22, 3.18, 40.16], [-2.73, 2.9, 38.38], [1.67, 6.44, 37.75], [-3.63, 3.44, 37.75], [-0.29, 0.99, 37.13], [1.36, 6.76, 35.34], [-0.55, 1.41, 34.77], [0.4, 7.29, 34.8], [-2.69, 4.77, 34.16], [-0.83, 1.78, 32.35], [-0.98, 7.94, 31.94], [-1.9, 2.16, 31.89], [-2.97, 2.55, 31.42]], "largest_force_eV_per_A": 0.054}, "notes_on_the_results": {"warnings": ["Cu₂O's bare levels, and so the dipole, are those of its partly filled plane, and may be far from a real surface's. So may the line-up, where the crystals hardly bond.", "The joined cell has rearranged, moving an atom of Cu in Cu₂O by 3.3 Å, and another search could end elsewhere.", "Alone, the slab of Cu₂O has rearranged, moving an atom of Cu by 3.0 Å, much as in the joined cell. Its bare levels are that slab's, and the work is measured against it."]}, "run_times": ["structure search with the learned potential PET-MAD and D3 (256 atoms): 808 s on 16 vCPUs (Intel Xeon).", "r²SCAN+rVV10 potentials and edges of a bulk crystal in our DFT code, 2 runs (4 to 6 atoms): 5 to 6 s each on 16 vCPUs (AMD EPYC).", "HSE06 band edges of a bulk crystal in our DFT code, 2 runs (4 to 6 atoms): 8 to 9 s each on 16 vCPUs (AMD EPYC, Intel Xeon).", "r²SCAN+rVV10 relaxation of a slab in our DFT code, 3 runs (112 to 256 atoms): 67 to 1,730 s each on 16 vCPUs (AMD EPYC).", "r²SCAN+rVV10 single point of a slab in our DFT code, 3 runs (112 to 256 atoms): 52 to 1,086 s each on 16 vCPUs (AMD EPYC)."]}